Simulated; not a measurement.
{"series": "OH replaced by Br, on GaN(0001), with OH on three in four of the top Ga atoms and H₂O on the rest", "what_changes": "the coverage", "about": "These values are gathered from the members' own records, and the series may have further members that aren't given here. A pair of members is compared in the methods that have both. The methods disagree on it if two put it in opposite orders, each by more than any stated margin, and it's otherwise too close to tell if one is within that margin. Signs are counted likewise. A percentage is null where the mean size is within the margin. Agreement between methods doesn't show that they're right.", "quantities": [{"quantity": "the mean energy of OH(surface) + HBr(g) → Br(surface) + H₂O(g), in eV", "methods_and_checks": ["r²SCAN+rVV10, on the lowest structures that a search on learned potentials and DFT's relaxations found. A mean or a change counts from the starting surface. RPBE, rev-vdW-DF2 and HSE06 are single points on the r²SCAN+rVV10 structures and lattice, and of those only rev-vdW-DF2 has dispersion. The cell keeps the untreated lattice, so a modified layer can be strained. Energies have no zero-point, thermal or spin–orbit terms, and none is a barrier. These values haven't been checked against measurements. "], "members": [{"member": "1.0 per nm², or 1/12 for each (1×1) cell of the unreconstructed face", "note": "The added atoms lie on the surface, and break none of its back bonds. Its own record lists a doubt.", "r²SCAN+rVV10": -0.77, "RPBE": -0.5, "rev-vdW-DF2": -0.7, "HSE06": -0.7}, {"member": "2.9 per nm², or 1/4 for each (1×1) cell of the unreconstructed face", "note": "Back bonds broken in the cell, besides those of the atoms that were exchanged: 3. Added atoms that lie beneath a neighbour: 0. Atoms other than H, N, O, S and halogens that lie over 1.2 Å from the starting places that they best match: 1 Ga (up to 5.7 Å; 1 lifted by over 1.5 Å, and at most 2.7). New bonds to the starting surface's terminal groups aren't counted, though those can take part. The starting surface had 2 H₂O more. Its own record lists a doubt.", "RPBE": -0.65, "rev-vdW-DF2": -0.62, "HSE06": -0.72}, {"member": "5.7 per nm², or 1/2 for each (1×1) cell of the unreconstructed face", "note": "Back bonds broken in the cell, besides those of the atoms that were exchanged: 6. Added atoms that lie beneath a neighbour: 0. Atoms other than H, N, O, S and halogens that lie over 1.2 Å from the starting places that they best match: 2 Ga (up to 5.6 Å; 2 lifted by over 1.5 Å, and at most 2.7). New bonds to the starting surface's terminal groups aren't counted, though those can take part. The starting surface had 3 H₂O more. Its own record lists a doubt.", "r²SCAN+rVV10": -0.62, "RPBE": -0.59, "rev-vdW-DF2": -0.57, "HSE06": -0.65}, {"member": "8.6 per nm², or 3/4 for each (1×1) cell of the unreconstructed face", "note": "Back bonds broken in the cell, besides those of the atoms that were exchanged: 6. Added atoms that lie beneath a neighbour: 0. Atoms other than H, N, O, S and halogens that lie over 1.2 Å from the starting places that they best match: 2 Ga (up to 5.5 Å; 2 lifted by over 1.5 Å, and at most 2.8). New bonds to the starting surface's terminal groups aren't counted, though those can take part. The starting surface had 3 H₂O more. Its own record lists a doubt.", "r²SCAN+rVV10": -0.34, "RPBE": -0.27, "rev-vdW-DF2": -0.32, "HSE06": -0.33}]}, {"quantity": "the rise of the vacuum level over the slab's inside, in eV", "methods_and_checks": [{"for": ["1.0 per nm², or 1/12 for each (1×1) cell of the unreconstructed face"], "about": "r²SCAN+rVV10, on the lowest structures that a search on learned potentials and DFT's relaxations found. A mean or a change counts from the starting surface. RPBE, rev-vdW-DF2 and HSE06 are single points on the r²SCAN+rVV10 structures and lattice, and of those only rev-vdW-DF2 has dispersion. The cell keeps the untreated lattice, so a modified layer can be strained. Energies have no zero-point, thermal or spin–orbit terms, and none is a barrier. These values haven't been checked against measurements. "}, {"for": ["2.9 per nm², or 1/4 for each (1×1) cell of the unreconstructed face", "5.7 per nm², or 1/2 for each (1×1) cell of the unreconstructed face", "8.6 per nm², or 3/4 for each (1×1) cell of the unreconstructed face"], "about": "r²SCAN+rVV10, on the lowest structures that a search on learned potentials and DFT's relaxations found. A mean or a change counts from the starting surface. RPBE, rev-vdW-DF2 and HSE06 are single points on the r²SCAN+rVV10 structures and lattice, and of those only rev-vdW-DF2 has dispersion. The cell keeps the untreated lattice, so a modified layer can be strained. Energies have no zero-point, thermal or spin–orbit terms, and none is a barrier. These values haven't been checked against measurements. A rebuilt layer's shift of levels depends on the structure that its search ended in, which all the methods share. In 76 such layers a second search moved it by a mean 22% (0.24 eV) in r²SCAN+rVV10, and by up to 2 eV, with a change of sign. It moved 78 plain overlayers' shifts by a mean 4%, and seven of those by 0.05 to 0.5 eV."}], "members": [{"member": "1.0 per nm², or 1/12 for each (1×1) cell of the unreconstructed face", "note": "Its own record lists a doubt.", "r²SCAN+rVV10": 0.12, "RPBE": 0.11, "rev-vdW-DF2": 0.1, "HSE06": 0.11}, {"member": "2.9 per nm², or 1/4 for each (1×1) cell of the unreconstructed face", "note": "Its own record lists a doubt.", "rev-vdW-DF2": 0.4, "HSE06": 0.42}, {"member": "5.7 per nm², or 1/2 for each (1×1) cell of the unreconstructed face", "note": "Its own record lists a doubt.", "RPBE": 0.66, "rev-vdW-DF2": 0.6, "HSE06": 0.65}, {"member": "8.6 per nm², or 3/4 for each (1×1) cell of the unreconstructed face", "note": "Its own record lists a doubt.", "r²SCAN+rVV10": 0.9, "RPBE": 0.86, "rev-vdW-DF2": 0.8, "HSE06": 0.85}]}, {"quantity": "the energy to take off GaBr₃(g), in eV", "methods_and_checks": ["r²SCAN+rVV10. Each value is one local removal from the lowest structure that a search found, with ligands from within 5 Å. What stays behind was only relaxed, so a value is an upper bound, and can jump by several eV between members with the atom that was within reach and how well its hole heals. All the methods share those structures, so their agreement doesn't make such a jump a trend in etching. None has been checked against a measurement. RPBE, rev-vdW-DF2 and HSE06 are single points on the r²SCAN+rVV10 structures and lattice, and of those only rev-vdW-DF2 has dispersion. The cell keeps the untreated lattice, so a modified layer can be strained. Energies have no zero-point, thermal or spin–orbit terms, and none is a barrier."], "members": [{"member": "5.7 per nm², or 1/2 for each (1×1) cell of the unreconstructed face", "note": "Bonds cut: 3 Ga–O and 2 Ga–Br. It had 1 of its 3 ligands, and took 2 from other atoms. With the rest in its lowest known form it would be 4.79 eV in r²SCAN+rVV10. Its own record lists a doubt.", "RPBE": 3.76, "rev-vdW-DF2": 5.19, "HSE06": 5.12}, {"member": "8.6 per nm², or 3/4 for each (1×1) cell of the unreconstructed face", "note": "Bonds cut: 2 Ga–O and 2 Ga–Br. It had 2 of its 3 ligands, and took 1 from other atoms. With the rest in its lowest known form it would be 2.45 eV in r²SCAN+rVV10. Its own record lists a doubt.", "RPBE": 0.59, "rev-vdW-DF2": 2.77, "HSE06": 2.19}]}]}